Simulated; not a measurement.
{"series": "Single impacts of Ar at 50 eV on a rearranged form of amorphous SiO₂ with F, aimed at point 2 of an evenly scattered sequence", "what_changes": "the angle from the normal", "about": "These values are gathered from the members' own records, and the series may have further members that aren't given here. A pair of members is compared in the methods that have both. The methods disagree on it if two put it in opposite orders, each by more than any stated margin, and it's otherwise too close to tell if one is within that margin. Signs are counted likewise. A percentage is null where the mean size is within the margin. Agreement between methods doesn't show that they're right.", "quantities": [{"quantity": "the share of its energy that the projectile takes away, in %", "methods_and_checks": ["Each value is from one trajectory of a neutral atom into a slab at rest, by Born–Oppenheimer dynamics in VASP in the functional that is named. It hasn't been checked against measurements. The periodic cells are small, which can change what leaves and the damage. Such cells were tested against much larger ones with Ar, on a learned potential. Where either cell lost an atom off its top, both lost as many in about 70%. The counts of broken bonds differed by 28% of their mean. Bonds are judged by distance."], "members": [{"member": "0°", "note": "In r²SCAN: The Ar hasn't left by the end, when it's 0.4 Å beneath the host's top, with 0.2 eV of kinetic energy. Once relaxed it lies 0.2 Å beneath the host's top, 3.33 Å from the nearest O. Nothing leaves within 700 fs. Once relaxed, atoms of the slab that have moved by over 1 Å: 1 Si, 1 O and 1 F (the deepest began 1.5 Å beneath the host's top). The furthest move is 6.11 Å. Bonds between its remaining atoms that are broken: 1 Si–O and 1 Si–F. New ones: 1 Si–F (1.58 Å). Its own record lists a doubt."}, {"member": "30°", "note": "In r²SCAN: The Ar is reflected, and keeps 4.41 eV (8.8% of its energy). Nothing else leaves within 323 fs. No bond is left broken or new.", "r²SCAN": 8.8}, {"member": "55°", "note": "In r²SCAN: The Ar is reflected, and keeps 1.00 eV (2.0% of its energy). Knocked off the top: O. Once relaxed, atoms of the slab that have moved by over 1 Å: 5 Si, 7 O and 5 F (the deepest began 3.2 Å beneath the host's top), of which 2 took a like atom's place. The furthest move is 4.73 Å. Bonds between its remaining atoms that are broken: 3 Si–O. New ones: 3 Si–O (1.61 to 1.67 Å). Its own record lists a doubt.", "r²SCAN": 2.0}, {"member": "75°", "note": "In r²SCAN: The Ar is reflected, and keeps 21.03 eV (42.1% of its energy). Knocked out through the back: O. The impact reaches the slab's back, so the slab wasn't relaxed. Its own record lists a doubt.", "r²SCAN": 42.1}]}, {"quantity": "the projectile's greatest depth beneath the host's highest atom, in Å", "methods_and_checks": ["Each value is from one trajectory of a neutral atom into a slab at rest, by Born–Oppenheimer dynamics in VASP in the functional that is named. It hasn't been checked against measurements."], "members": [{"member": "0°", "note": "Its own record lists a doubt.", "r²SCAN": 5.19}, {"member": "30°", "r²SCAN": 2.38}, {"member": "55°", "note": "Its own record lists a doubt.", "r²SCAN": 0.73}, {"member": "75°", "note": "Its own record lists a doubt.", "r²SCAN": -0.96}]}, {"quantity": "the greatest kinetic energy of any of the slab's atoms, in eV", "methods_and_checks": ["Each value is from one trajectory of a neutral atom into a slab at rest, by Born–Oppenheimer dynamics in VASP in the functional that is named. It hasn't been checked against measurements."], "members": [{"member": "0°", "note": "Its own record lists a doubt.", "r²SCAN": 14.1}, {"member": "30°", "r²SCAN": 6.44}, {"member": "55°", "note": "Its own record lists a doubt.", "r²SCAN": 14.06}, {"member": "75°", "note": "Its own record lists a doubt.", "r²SCAN": 19.07}]}, {"quantity": "the potential energy at the step with the greatest force on the projectile, in eV", "methods_and_checks": ["Single points in VASP on structures from one r²SCAN trajectory for each member, counted from the slab at rest and the projectile far away. All the methods share those structures, and what an impact leaves is partly chance, so their agreement doesn't make a jump between members a trend. No such energy has been checked against a measurement."], "members": [{"member": "0°", "note": "Its own record lists a doubt.", "r²SCAN": 13.89, "r²SCAN+rVV10": 13.82, "PBEsol": 13.34, "RPBE": 14.16}, {"member": "30°", "r²SCAN": 21.48, "r²SCAN+rVV10": 21.29, "PBEsol": 20.54, "RPBE": 22.31}, {"member": "55°", "note": "Its own record lists a doubt.", "r²SCAN": 14.13, "r²SCAN+rVV10": 13.98, "PBEsol": 13.37, "RPBE": 14.62}, {"member": "75°", "note": "Its own record lists a doubt.", "r²SCAN": 13.59, "r²SCAN+rVV10": 13.48, "PBEsol": 12.87, "RPBE": 13.87}], "agreement": {"margin": 0.2, "all methods": {"on_each_member's_sign": {"agree": 4, "disagree": 0}, "on_each_pair's_order": {"agree": 5, "disagree": 0, "too_close_to_tell": 1}}, "r²SCAN+rVV10 against r²SCAN": {"on_each_member's_sign": {"agree": 4, "disagree": 0}, "on_each_pair's_order": {"agree": 5, "disagree": 0, "too_close_to_tell": 1}, "mean_difference": -0.13, "mean_absolute_difference_as_percent_of_the_mean_size": 0.8, "mean_absolute_difference_in_changes_between_members_as_percent_of_their_mean_size": 1.7}, "PBEsol against r²SCAN": {"on_each_member's_sign": {"agree": 4, "disagree": 0}, "on_each_pair's_order": {"agree": 5, "disagree": 0, "too_close_to_tell": 1}, "mean_difference": -0.743, "mean_absolute_difference_as_percent_of_the_mean_size": 4.7, "mean_absolute_difference_in_changes_between_members_as_percent_of_their_mean_size": 5.1}, "RPBE against r²SCAN": {"on_each_member's_sign": {"agree": 4, "disagree": 0}, "on_each_pair's_order": {"agree": 6, "disagree": 0}, "mean_difference": 0.467, "mean_absolute_difference_as_percent_of_the_mean_size": 3.0, "mean_absolute_difference_in_changes_between_members_as_percent_of_their_mean_size": 7.9}}}, {"quantity": "the lasting energy of the relaxed slab and of all that left it, in eV", "methods_and_checks": ["Single points in VASP on structures from one r²SCAN trajectory for each member, counted from the slab at rest and the projectile far away. All the methods share those structures, and what an impact leaves is partly chance, so their agreement doesn't make a jump between members a trend. No such energy has been checked against a measurement. The periodic cells are small, which can change what leaves and the damage. Such cells were tested against much larger ones with Ar, on a learned potential. Where either cell lost an atom off its top, both lost as many in about 70%. The counts of broken bonds differed by 28% of their mean. Bonds are judged by distance."], "members": [{"member": "0°", "note": "Its own record lists a doubt.", "r²SCAN": 2.98, "r²SCAN+rVV10": 2.96, "PBEsol": 2.96, "RPBE": 2.54}, {"member": "30°", "note": "No bond is left broken or new."}, {"member": "55°", "note": "Its own record lists a doubt.", "r²SCAN": 14.16, "r²SCAN+rVV10": 14.23, "PBEsol": 13.94, "RPBE": 12.75}, {"member": "75°", "note": "The impact reaches the slab's back, so the slab wasn't relaxed. Its own record lists a doubt."}], "agreement": {"margin": 0.3, "all methods": {"on_each_member's_sign": {"agree": 2, "disagree": 0}, "on_each_pair's_order": {"agree": 1, "disagree": 0}}, "r²SCAN+rVV10 against r²SCAN": {"on_each_member's_sign": {"agree": 2, "disagree": 0}, "on_each_pair's_order": {"agree": 1, "disagree": 0}, "mean_difference": 0.025, "mean_absolute_difference_as_percent_of_the_mean_size": 0.5, "mean_absolute_difference_in_changes_between_members_as_percent_of_their_mean_size": 0.8}, "PBEsol against r²SCAN": {"on_each_member's_sign": {"agree": 2, "disagree": 0}, "on_each_pair's_order": {"agree": 1, "disagree": 0}, "mean_difference": -0.12, "mean_absolute_difference_as_percent_of_the_mean_size": 1.4, "mean_absolute_difference_in_changes_between_members_as_percent_of_their_mean_size": 1.8}, "RPBE against r²SCAN": {"on_each_member's_sign": {"agree": 2, "disagree": 0}, "on_each_pair's_order": {"agree": 1, "disagree": 0}, "mean_difference": -0.925, "mean_absolute_difference_as_percent_of_the_mean_size": 10.8, "mean_absolute_difference_in_changes_between_members_as_percent_of_their_mean_size": 8.7}}}]}